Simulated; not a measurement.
{"series": "Grain boundaries in Al3Sc (L12): symmetric tilt about [001]", "what_changes": "the tilt angle, which is 0° on (100)", "about": "These values are gathered from the members' own records, and the series may have further members that aren't given here. A pair of members is compared in the methods that have both. The methods disagree on it if two put it in opposite orders, each by more than any stated margin, and it's otherwise too close to tell if one is within that margin. Signs are counted likewise. A percentage is null where the mean size is within the margin. Agreement between methods doesn't show that they're right.", "quantities": [{"quantity": "the boundary's energy, in J/m²", "methods_and_checks": ["DFT at 0 K in the DFT code, on the lowest form that a search with potentials found, but for any that was set aside. r²SCAN relaxed it, and PBEsol and RPBE are single points, scaled to their own bulk volumes. The boundary has the crystal's own composition. The parted faces keep the boundary's repeat, with no larger reconstruction, and may keep part of the boundary. A larger repeat or a further search may find a weaker cut. Our energies of conducting compounds' boundaries have no lab check, as we found no usable measurement."], "members": [{"member": "28.1°, Σ17 (410)[001] symmetric tilt boundary", "r²SCAN": 0.889, "PBEsol": 0.907, "RPBE": 0.767}, {"member": "36.9°, Σ5 (310)[001] symmetric tilt boundary", "r²SCAN": 0.948, "PBEsol": 0.972, "RPBE": 0.813}, {"member": "53.1°, Σ5 (210)[001] symmetric tilt boundary", "r²SCAN": 0.9, "PBEsol": 0.964, "RPBE": 0.788}, {"member": "67.4°, Σ13 (320)[001] symmetric tilt boundary", "note": "Few or none of the search's random starts led straight to this form, so a lower one may well exist. ", "r²SCAN": 0.953, "PBEsol": 0.945, "RPBE": 0.792}], "agreement": {"margin": 0.02, "all methods": {"on_each_member's_sign": {"agree": 4, "disagree": 0}, "on_each_pair's_order": {"agree": 2, "disagree": 0, "too_close_to_tell": 4}}, "PBEsol against r²SCAN": {"on_each_member's_sign": {"agree": 4, "disagree": 0}, "on_each_pair's_order": {"agree": 2, "disagree": 0, "too_close_to_tell": 4}, "mean_difference": 0.0245, "mean_absolute_difference_as_percent_of_the_mean_size": 3.1, "mean_absolute_difference_in_changes_between_members_as_percent_of_their_mean_size": 92.5}, "RPBE against r²SCAN": {"on_each_member's_sign": {"agree": 4, "disagree": 0}, "on_each_pair's_order": {"agree": 3, "disagree": 0, "too_close_to_tell": 3}, "mean_difference": -0.132, "mean_absolute_difference_as_percent_of_the_mean_size": 14.4, "mean_absolute_difference_in_changes_between_members_as_percent_of_their_mean_size": 66.7}}}, {"quantity": "the work of separation, in J/m²", "methods_and_checks": ["DFT at 0 K in the DFT code, on the lowest form that a search with potentials found, but for any that was set aside. r²SCAN relaxed it, and PBEsol and RPBE are single points, scaled to their own bulk volumes. The boundary has the crystal's own composition. The parted faces keep the boundary's repeat, with no larger reconstruction, and may keep part of the boundary. A larger repeat or a further search may find a weaker cut. Our energies of conducting compounds' boundaries have no lab check, as we found no usable measurement."], "members": [{"member": "28.1°, Σ17 (410)[001] symmetric tilt boundary", "r²SCAN": 2.25, "PBEsol": 2.39, "RPBE": 1.87}, {"member": "36.9°, Σ5 (310)[001] symmetric tilt boundary", "r²SCAN": 2.34, "PBEsol": 2.48, "RPBE": 1.97}, {"member": "53.1°, Σ5 (210)[001] symmetric tilt boundary", "r²SCAN": 2.28, "PBEsol": 2.36, "RPBE": 1.89}, {"member": "67.4°, Σ13 (320)[001] symmetric tilt boundary", "note": "Few or none of the search's random starts led straight to this form, so a lower one may well exist. ", "r²SCAN": 2.6, "PBEsol": 2.71, "RPBE": 2.21}], "agreement": {"margin": 0.04, "all methods": {"on_each_member's_sign": {"agree": 4, "disagree": 0}, "on_each_pair's_order": {"agree": 5, "disagree": 0, "too_close_to_tell": 1}}, "PBEsol against r²SCAN": {"on_each_member's_sign": {"agree": 4, "disagree": 0}, "on_each_pair's_order": {"agree": 5, "disagree": 0, "too_close_to_tell": 1}, "mean_difference": 0.118, "mean_absolute_difference_as_percent_of_the_mean_size": 5.0, "mean_absolute_difference_in_changes_between_members_as_percent_of_their_mean_size": 18.9}, "RPBE against r²SCAN": {"on_each_member's_sign": {"agree": 4, "disagree": 0}, "on_each_pair's_order": {"agree": 5, "disagree": 0, "too_close_to_tell": 1}, "mean_difference": -0.382, "mean_absolute_difference_as_percent_of_the_mean_size": 16.2, "mean_absolute_difference_in_changes_between_members_as_percent_of_their_mean_size": 6.3}}}, {"quantity": "the excess volume, in Å³/Å²", "methods_and_checks": ["DFT at 0 K in the DFT code, on the lowest form that a search with potentials found, but for any that was set aside. r²SCAN relaxed it, and PBEsol and RPBE are single points, scaled to their own bulk volumes. The boundary has the crystal's own composition. The parted faces keep the boundary's repeat, with no larger reconstruction, and may keep part of the boundary. A larger repeat or a further search may find a weaker cut. Our energies of conducting compounds' boundaries have no lab check, as we found no usable measurement."], "members": [{"member": "28.1°, Σ17 (410)[001] symmetric tilt boundary", "r²SCAN": 0.21}, {"member": "36.9°, Σ5 (310)[001] symmetric tilt boundary", "r²SCAN": 0.36}, {"member": "53.1°, Σ5 (210)[001] symmetric tilt boundary", "r²SCAN": 0.41}, {"member": "67.4°, Σ13 (320)[001] symmetric tilt boundary", "note": "Few or none of the search's random starts led straight to this form, so a lower one may well exist. ", "r²SCAN": 0.49}]}]}